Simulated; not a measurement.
{"title": "Diffusion of Pt through HfC, as an interstitial", "series": ["Guests in HfC, between the sites", "Pt in conducting carbides, between the sites"], "method": "Plane-wave PAW DFT in our DFT code, in a neutral periodic cell of the ideal crystal, of fixed size, at 0 K, with no zero-point energy or spin–orbit coupling. The learned potential PET-OMat-S 1.0 proposed starting structures, and gives none of the values. r²SCAN relaxed them with quicker settings: a 2×2×2 k-mesh, a smearing of 0.2 eV, coarser grids, larger cores for a host's late metals, and plane waves that fade out around 390 eV. r²SCAN's energies are single points at those structures, on a 5×5×5 mesh (interpolated from a coarser one) with that cutoff at 570 eV and a search for lower electronic and magnetic states, and are extrapolated from a smearing of 0.1 eV to none. PBEsol, RPBE and optB86b-vdW gave single points on the coarse mesh, with spin only where r²SCAN has moments and with those structures stretched to each one's own lattice, and take r²SCAN's correction for the mesh.", "search": "The potential found 10 forms and tried 75 paths between them. r²SCAN then made 13 relaxations, screened the saddles that could matter by single points, and made 8 climbing-image elastic bands, from bent starts. No saddle's vibrations were calculated. The search lets the guest push out a host atom that stays near, but adds no other defect to the ideal crystal. This is diffusion through the perfect lattice, while in a real film grain boundaries are often much faster.", "definitions": "The migration barrier is the highest saddle of the lowest path found on which the guest can travel without end, over the defect's lowest form. The highest saddle over the guest's own element is the solution energy plus the barrier. The guest comes from face-centred cubic Pt. The host's formation energy takes its carbon from diamond. A relaxation volume is by how much the defect would swell a free crystal, and directions are on the conventional cell's three axes.", "known_errors": "Interstitials' barriers in compounds haven't been checked against measurements. In tests, a final mesh 1.6 times as dense moved 9 barriers by 0.01 eV on average (0.4% of their size, and 0.03 eV at most), and 21 vacancies' formation energies by 0.03 eV on average (1.4% of their size, and 0.13 eV at most). Cells of twice the size moved 14 barriers by 0.09 eV on average (3.0% of their size, and 0.39 eV at most), and 12 vacancies' formation energies by 0.07 eV on average (2.3% of their size, and 0.29 eV at most). VASP in our DFT code's place moved 7 barriers by 0.01 eV on average (0.3% of their size, and 0.02 eV at most), and 4 vacancies' formation energies by 0.01 eV on average (0.3% of their size, and 0.02 eV at most). The search can miss a lower path or form. Of 53 routes that a test searched again, twice as hard and with other potentials, 4 ended with a saddle or a resting form over 0.1 eV lower, and 2 with one that much higher, by up to 23% of the barrier. ", "host": {"name": "HfC", "structure": "rock salt", "space_group": "Fm-3m (225)", "r²SCAN lattice constants, Å": [4.641, 4.641, 4.641], "r²SCAN bulk modulus, GPa": 245, "supercell": "128 sites, at least 13.13 Å from their images", "formation energy, eV per atom": {"r²SCAN": -1.14, "PBEsol": -1.0, "RPBE": -0.97, "optB86b-vdW": -1.05}, "r²SCAN mean Bader charges, e": {"Hf": 2.07, "C": -2.07}, "r²SCAN chemical potentials, in eV from the pure elements'": {"Hf-rich (where C vacancies cost nothing)": {"Hf": -0.84, "C": -1.44}, "C-rich": {"Hf": -2.28, "C": 0.0}}}, "values": {"migration barrier, eV": {"r²SCAN": 2.54, "PBEsol": 2.79, "RPBE": 2.56, "optB86b-vdW": 2.62}, "solution energy, eV": {"r²SCAN": 7.04, "PBEsol": 6.9, "RPBE": 6.66, "optB86b-vdW": 6.98}, "highest saddle over the guest's own element, eV": {"r²SCAN": 9.58, "PBEsol": 9.69, "RPBE": 9.22, "optB86b-vdW": 9.6}, "directions": "That barrier is for travel in all three dimensions.", "with the guest never resting on a host atom's site": {"lowest such form over the lowest of all, eV": {"r²SCAN": 2.04, "PBEsol": 2.36, "RPBE": 2.09, "optB86b-vdW": 2.21}, "migration barrier from that form, eV": {"r²SCAN": 0.5, "PBEsol": 0.45, "RPBE": 0.47, "optB86b-vdW": 0.42}}, "agreement": "r²SCAN, PBEsol, RPBE and optB86b-vdW put the migration barrier from 2.54 to 2.79 eV, a spread of 10% of r²SCAN's value."}, "rates": {"about": "Each is log₁₀ of a rate in s⁻¹, as ν exp(−E/kT) with that functional's energy. ν is 1.9 THz, the frequency in a sine-shaped well of the limiting hop's r²SCAN height, length and mass. That leaves out the entropy and the number of equivalent hops, which can add two or more decades, and an error of 0.1 eV is 0.75 decades at 400 °C.", "one interstitial's passages over the highest saddle": {"100 °C": {"r²SCAN": -22.0, "PBEsol": -25.4, "RPBE": -22.2, "optB86b-vdW": -23.1}, "400 °C": {"r²SCAN": -6.7, "PBEsol": -8.6, "RPBE": -6.9, "optB86b-vdW": -7.3}, "800 °C": {"r²SCAN": 0.4, "PBEsol": -0.8, "RPBE": 0.3, "optB86b-vdW": -0.0}}}, "the lowest form, in r²SCAN": {"form": "The guest is on a site of C, 0.11 Å from its centre. An atom of C (2.1 Å from the guest) lies off the sites, 1.51 Å from an atom of C.", "guest's nearest atoms' distances, Å": {"C": [2.15], "Hf": [2.54, 2.54, 2.55, 2.55, 2.59, 2.6]}, "guest's Bader charge, e": -1.26, "guest's Bader volume, Å³": 19.5, "guest's moment, μB": 0.0, "relaxation volume, Å³": 23.7, "atoms around the guest (x y z from it, Å)": "C 1.05 1.55 1.05; Hf 0.03 -0.18 2.54; Hf 2.54 -0.18 0.03; Hf -2.54 -0.12 -0.03; Hf -0.03 -0.12 -2.54; Hf -0.25 2.56 -0.25; Hf -0.01 -2.60 -0.01; C 2.10 2.17 0.16; C 0.16 2.17 2.10; C -2.32 -0.11 2.31; C 2.31 -0.11 -2.32; C -2.41 2.24 -0.03; C -0.03 2.24 -2.41; C -2.35 -0.10 -2.35; C 0.00 -2.44 2.33; C 2.33 -2.44 0.00; C -2.35 -2.44 -0.01; C -0.01 -2.44 -2.35; C 2.41 -0.17 2.40"}, "the highest saddle, in r²SCAN": {"on a hop in which": "the guest moves 1.78 Å", "guest's nearest atoms' distances, Å": {"C": [1.95, 2.01], "Hf": [2.24, 2.3]}, "guest's Bader charge, e": -0.57, "guest's Bader volume, Å³": 15.7, "guest's moment, μB": 0.0, "relaxation volume, Å³": 28.2, "atoms around the guest (x y z from it, Å)": "C 1.28 -1.47 0.00; C -1.52 1.32 0.00; Hf 1.51 1.66 0.00; Hf -1.71 -1.55 0.00; Hf 1.07 -1.21 -2.29; Hf 1.07 -1.21 2.29; C 1.11 1.23 2.31; C 1.12 1.23 -2.31; Hf -1.30 1.16 2.28; Hf -1.30 1.16 -2.28; C -1.35 -1.23 -2.31; C -1.35 -1.24 2.32"}, "path": {"about": "Energies here are r²SCAN's with the quicker settings, over form A, which is the lowest with the final ones. These hops can be repeated without end, and each round advances the guest by 1.64 Å along [1 0 -1] on average.", "forms": {"A": {"energy, eV": 0.0, "form": "The guest is on a site of C, 0.11 Å from its centre. An atom of C (2.1 Å from the guest) lies off the sites, 1.51 Å from an atom of C."}, "B": {"energy, eV": 1.94, "form": "The guest lies off the sites, 1.55 Å from the nearest. Empty or shared site: Hf (1.5 Å from the guest). An atom of Hf (2.3 Å from the guest) lies off the sites, 2.1 Å from an atom of C."}}, "hops": [{"from": "B", "to": "B", "in which": "the guest moves 1.78 Å", "top, eV": 2.41}, {"from": "B", "to": "B", "in which": "the guest moves 0.75 Å", "top, eV": 2.0}]}, "run_times": ["r²SCAN relaxation of the perfect supercell, in our DFT code (128 atoms): 133 s on 16 vCPUs (AMD EPYC).", "r²SCAN single points at the full cutoff, on the fine mesh with a search for lower electronic states, and on the coarse mesh, in our DFT code, 6 runs (128 to 129 atoms): 48 to 57 s each on one H100.", "single points in PBEsol, RPBE, optB86b-vdW, in our DFT code, 2 runs (128 to 129 atoms): 12 to 46 s each on one H100.", "relaxations of a reference crystal or molecule in each functional, in our DFT code, 8 runs (1 to 8 atoms): 9 to 38 s each on 8 vCPUs (AMD EPYC, AMD EPYC 9755).", "a search for forms and paths with the learned potential PET-OMat-S 1.0, which only proposes structures (129 atoms): 1,629 s on 8 vCPUs (AMD EPYC).", "a stretch of the search for the lowest path, which is many r²SCAN relaxations and elastic bands, in our DFT code (129 atoms): 255 s on one H100."]}